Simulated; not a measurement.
{"formula": "TlSeO3", "space_group": "P2_1/c", "property": "orbital make-up of the electronic states", "method": {"name": "r²SCAN, with Löwdin's projections of the states", "program": "our DFT code", "known_error": "In our tests on 61 crystals, our DFT code and VASP agreed within 0.05 eV on a centre and 1 point on a share nine times in ten, but another choice of orbitals often changes a share by 10 to 60% of itself, and typically moves a centre by 0.1 eV, or by 0.3 for an early metal's d and 0.7 for a metal's p."}, "notes": ["Our DFT code projects the states on free atoms' orbitals, made orthogonal by Löwdin's method, and our own script averages over energy, so counts and shares are approximate.", "A shell's centre is the mean energy of the middle 80% of its filled states, over all its element's atoms, and its marks are the means around their 10% and 90% points. Its count includes its share of the bonds, so a formally empty shell has one too.", "What a shell has below the lowest energy that is counted, as in the 2s bands of N, O and F, is left out, so its count can be short.", "Energies are from the valence-band top, and states are counted down to −12 eV, or −17 for Tl 6s. A shell may have gaps between its marks, so its centre is a mean and needn't be a level. Weight in a distant band can pull a mark far out, and the centre too.", "The shares of the highest filled and the lowest empty state are means over any states that are degenerate with them. Those within 0.3 eV can differ, since a flatter band nearby can outweigh that state.", "The rest of the states lies in shells that aren't named, such as most elements' outer s, or in no orbital, as between the atoms.", "These states are calculated without spin–orbit coupling, which would split Se 4p and Tl 6p.", "The remaining notes are on the crystal's structure and ground state.", "The gap in r²SCAN is typically 20 to 30% too narrow, by our tests."], "caution": "The crystal's structure or ground state is in some doubt; see the notes after the results.", "values": {"filled_shells": {"Tl 6s": {"electrons_per_atom": 1.3, "centre_eV": -3.67, "lower_mark_eV": -7.1, "upper_mark_eV": -0.3}, "Tl 6p": {"electrons_per_atom": 0.7, "centre_eV": -3.76, "lower_mark_eV": -7.4, "upper_mark_eV": -1.3}, "Se 4p": {"electrons_per_atom": 2.1, "centre_eV": -5.04, "lower_mark_eV": -7.2, "upper_mark_eV": -1.6}, "O 2p": {"electrons_per_atom": 4.9, "centre_eV": -2.98, "lower_mark_eV": -6.9, "upper_mark_eV": -1.0}}, "shares_within_0.3_eV_of_the_valence_band_top_percent": {"O 2p": 61, "Tl 6s": 25, "Se 4p": 6, "Tl 6p": 1, "the rest": 8}, "shares_within_0.3_eV_of_the_conduction_band_bottom_percent": {"Tl 6s": 42, "O 2p": 30, "Se 4p": 12, "Tl 6p": 4, "the rest": 12}, "shares_of_the_highest_filled_state_percent": {"O 2p": 64, "Tl 6s": 22, "Se 4p": 6, "the rest": 8}, "shares_of_the_lowest_empty_state_percent": {"Tl 6s": 41, "O 2p": 27, "Se 4p": 12, "Tl 6p": 8, "the rest": 13}}, "structure": {"cell": {"a": 5.595, "b": 6.756, "c": 10.351, "beta": 122.63}, "sites": [["Tl", "2a", 0, 0, 0], ["Tl", "2d", 0.5, 0, 0.5], ["Se", "4e", 0.2339, 0.0411, 0.7415], ["O", "4e", 0.0804, 0.6427, 0.905], ["O", "4e", 0.3129, 0.1939, 0.8896], ["O", "4e", 0.4662, 0.1258, 0.695]], "relaxed_in": "r²SCAN", "starting_structure": "a guess, made by putting other elements into another crystal's structure, and relaxing or resizing it with learned potentials"}, "ground_state": {"method": "r²SCAN", "program": "our DFT code", "energy_above_hull_meV_per_atom": 0, "magnetic_order": "none"}, "notes_on_the_results": {"notes": ["The remaining notes are on the crystal's structure and ground state.", "Learned potentials relaxed some other structures of this formula and put them higher, and DFT didn't calculate them, so one may still be lower."]}, "run_times": {"this_property": ["Our DFT code, r²SCAN single point with density of states (20 atoms, 60 k-points, 560-point k-mesh for the density of states): 29 s on 16 vCPUs (AMD EPYC)."]}}